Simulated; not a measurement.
{"material": "Pnma Ca₃SiO(100) on F-43m GaP(110)", "family": "junctions of semiconductors and insulators", "design": {"substrate": "GaP", "film": "Ca3SiO", "fit": 1}, "method": "One abrupt interface between two stoichiometric slabs in vacuum, at 0 K, with the film strained to the substrate. Indices are on the axes of each space group's standard setting. Each crystal was relaxed beforehand in r²SCAN+rVV10 in VASP. The learned potential PET-MAD ranked its faces and endings, and with D3 chose the arrangement, and but for magnetic metals and some other magnets set the film's thinning and inner displacements and each slab's far face, which DFT holds as they are. r²SCAN+rVV10 in our DFT code (PAW, 480 eV, dipole correction) relaxed up to 6 Å on each side of the interface, and the same atoms of each slab alone, for up to three pairs of endings. The values are those of the pair with the highest work of separation less the cost of its two cuts, which is the potential's less what the bare slabs gain in DFT. Band edges are those of the unstrained bulk crystals in HSE06, plus any spin–orbit shift from r²SCAN in VASP, lined up by the atoms' potentials in each slab's middle, and followed to the interface along any field there.", "check_against_measurements": {"summary": "The valence offsets were compared with published measurements on 103 pairs, whatever face was measured, and the conduction offsets on 40, many of them derived from measured gaps. They were 0.91 and 0.93 eV off (root mean square). Half of the valence offsets were within 0.38 eV, but 19 missed by over 1 eV, and the worst by 3.9 eV. Sorted afterwards, those with a face that is said to be made neutral by a partly filled plane, or with a warning of a field, did no better than predicting no change, and those with a gap of over 6 eV were about 1.2 eV off. The work and the dipole are unchecked. About a fifth of the library was added after this comparison: most of its magnets, ordered alloys and semimetals, every crystal of over 24 atoms, and those with Pr, Nd or a noble gas.", "properties": {"valence offset": {"bar": "missed, with a mean error in a change of 0.92 eV, against a bar of 0.35 and 1.76 for predicting no change", "least_change_taken_as_resolved": "0.95 eV"}, "conduction offset": {"bar": "missed, with a mean error in a change of 0.70 eV, against a bar of 0.35 and 1.42 for predicting no change", "least_change_taken_as_resolved": "0.95 eV"}}}, "known_limit": "Our DFT code often warns that a k-mesh, which is shifted off Γ, lacks the crystal's symmetry. For 107 bulk crystals with that warning, the HSE06 gaps were within 0.1 eV of VASP's. Its effect on the slabs is untested.", "warnings": ["Nothing tests how far the two crystals would react in time, or whether this interface could be grown. Other faces, endings or oxygen contents can give very different values."], "caution": "Some of these results are doubtful; see the notes after them.", "substrate": {"formula": "GaP", "space_group": "F-43m", "lattice_lengths_A": [5.434, 5.434, 5.434], "face": "(110)", "cells_in_the_ending": 1, "outer_planes_before_relaxing": "GaP, GaP at 1.9 Å", "on_the_relaxed_bare_face": "each element's outermost atom lies at a depth of 0.0 Å for P and 0.6 Å for Ga", "hse06_gap_eV": 2.21, "r2scan_rvv10_gap_without_spin_orbit_coupling_eV": 1.79, "spin_orbit_coupling_included": true, "bare_ionisation_energy_eV": 5.75, "bare_electron_affinity_eV": 3.53}, "film": {"formula": "Ca3SiO", "space_group": "Pnma", "lattice_lengths_A": [6.632, 9.374, 6.652], "face": "(100)", "cells_in_the_ending": 1, "outer_planes_before_relaxing": "Ca₂, Ca₂Si₂O₂ at 1.6 Å (the cut goes through a plane of Ca₄, and leaves it partly filled, with Ca₂)", "on_the_relaxed_bare_face": "each element's outermost atom lies at a depth of 0.0 Å for Ca, 1.2 Å for O and 1.4 Å for Si", "note": "The lattice lengths are the unstrained crystal's, and the bare levels the strained film's.", "hse06_gap_eV": 0.55, "r2scan_rvv10_gap_without_spin_orbit_coupling_eV": 0.27, "spin_orbit_coupling_included": false, "bare_ionisation_energy_eV": 1.96, "bare_electron_affinity_eV": 1.4}, "fit": "1 cell of Ca₃SiO(100) on 3 of GaP(110), with [001] along [1-1-2], in 62.6 Å² and 130 atoms; the film is strained by +0.4% and +0.1% in the plane and +0.1% along its normal", "values": {"valence_offset_eV": 0.91, "conduction_offset_eV": -0.75, "work_of_separation_J_per_m2": 1.31, "shortest_distance_across_A": 2.25, "interface_dipole_eV": -2.88, "alignment": "straddling (type I), with the lower conduction edge in Ca₃SiO and the higher valence edge in Ca₃SiO"}, "standard_errors": {"valence_offset_eV": 0.08, "conduction_offset_eV": 0.08, "interface_dipole_eV": 0.08}, "definitions": {"valence_offset_eV": "The film's valence edge less the substrate's.", "conduction_offset_eV": "The film's conduction edge less the substrate's.", "work_of_separation_J_per_m2": "The energy to part the interface into two relaxed slabs, with the film still strained.", "shortest_distance_across_A": "The shortest distance between an atom of the substrate and one of the film.", "interface_dipole_eV": "How far joining raises the film's levels against the substrate's, from where a common vacuum level puts them.", "standard_errors": "Rough allowances for tied endings, a field in a slab, charge in r²SCAN's bands or a semimetal's gap on the k-mesh. They aren't statistical, and leave out the method's own error."}, "search": ["the learned potential PET-MAD, with D3's dispersion, relaxed 64 placings of 3 pairs of endings, and has a work of separation of 1.46 J/m² for this one", "GaP ends, before relaxing and in one cell of its face, in GaP, GaP at 1.9 Å", "Ca₃SiO ends, before relaxing and in one cell of its face, in Ca₂, Ca₂Si₂O₂ at 1.6 Å (the cut goes through a plane of Ca₄, and leaves it partly filled, with Ca₂)"], "other_endings": ["in the same DFT with Ca₃SiO ending in Ca₂, Ca₂Si₂O₂ at 1.7 Å (the cut goes through a plane of Ca₄, and leaves it partly filled, with Ca₂), which ranks 0.03 J/m² behind: valence offset +1.06 eV, conduction offset −0.60 eV, dipole −2.72 eV and work of separation 1.31 J/m², with a bare ionisation energy of 1.97 eV for Ca₃SiO and Si–Ga nearest across (its joined cell's furthest atom, of Ga, moved 2.27 Å; less sure, for a rearranged joined cell)", "in the same DFT with Ca₃SiO ending in Ca₂, Ca₂Si₂O₂ at 1.7 Å (the cut goes through a plane of Ca₄, and leaves it partly filled, with Ca₂), which ranks 0.14 J/m² behind: valence offset +1.18 eV, conduction offset −0.48 eV, dipole −2.66 eV and work of separation 1.20 J/m², with a bare ionisation energy of 1.90 eV for Ca₃SiO and Si–Ga nearest across (its joined cell's furthest atom, of Ga, moved 1.74 Å; less sure, for a rearranged joined cell)", "another pair of endings ties with the first, in this ranking or in the potential's alone, so its values could have come first"], "bonding": "shortest distance across 2.25 Å (Si–Ga, the film's atom first); contacts within 1.17 times their covalent radii and 0.7 Å of both atoms' shortest: Si–Ga 3.2 per nm² at 2.25–2.42 Å, Ca–P 11.2 per nm² at 2.76–3.11 Å, Ca–Ga 3.2 per nm² at 3.28–3.46 Å", "structure": {"cell_A": [[3.843, 5.434, 0.0], [-7.685, 5.434, 0.0], [0.0, 0.0, 56.0]], "symbols": "Ga P Ga P Ga P Ga P Ga P Ga P Ga P Ga P Ga P Ga P Ga P Ga P Ga P Ga P Ga P Ga P Ga P Ga P Ga P Ga P Ga P Ga P Ga P Ga P Ga P Ga P Ga P Ga P Ga P Ga P Ca Ca Si Ca O O Ca Si Ca Ca Ca Ca Si Ca O O Ca Si Ca Ca Ca Ca Si Ca O O Ca Si Ca Ca Ca Ca Si Ca O O Ca Si Ca Ca Ca Ca Si Ca O O Ca Si Ca Ca Ca Ca Si Ca O O Ca Si Ca Ca Ca Ca Si Ca O O Ca Si Ca Ca", "substrate_atoms": 60, "positions_from_the_learned_potential_A": [[-1.93, 7.77, 7.9], [-3.85, 6.64, 7.3], [-3.84, 5.44, 9.35], [-5.77, 4.08, 9.44], [-1.92, 8.14, 11.36], [-3.84, 6.77, 11.33], [-3.84, 5.43, 13.26], [-1.92, 9.51, 13.26], [-1.92, 8.15, 15.18], [-3.84, 6.79, 15.18], [-3.84, 5.43, 17.11], [-1.92, 9.51, 17.11], [-1.92, 8.15, 19.03], [-3.84, 6.79, 19.03], [-3.82, 5.4, 20.88], [-5.76, 4.09, 20.91], [-1.85, 8.2, 22.85], [-3.78, 6.79, 22.73], [-3.64, 5.53, 24.69], [-5.86, 4.29, 24.71], [-5.77, 7.77, 7.9], [-0.01, 1.2, 7.3], [-0.0, 0.0, 9.35], [1.92, 4.08, 9.44], [-5.76, 8.14, 11.36], [-0.0, 1.34, 11.33], [0.0, 0.0, 13.26], [1.92, 4.08, 13.26], [1.92, 2.72, 15.18], [0.0, 1.36, 15.18], [0.0, 0.0, 17.11], [1.92, 4.08, 17.11], [1.92, 2.72, 19.03], [0.0, 1.36, 19.03], [3.81, 5.42, 20.96], [1.9, 4.06, 20.95], [-5.82, 8.0, 22.78], [-0.06, 1.27, 22.86], [-3.74, 7.94, 25.92], [1.98, 3.38, 24.94], [-1.93, 2.34, 7.9], [-0.01, 6.64, 7.3], [-0.0, 5.44, 9.35], [-1.92, 4.08, 9.44], [-1.92, 2.7, 11.36], [-0.0, 6.77, 11.33], [0.0, 5.43, 13.26], [-1.92, 4.08, 13.26], [-1.92, 2.72, 15.18], [0.0, 6.79, 15.18], [0.0, 5.43, 17.11], [-1.92, 4.08, 17.11], [-1.92, 2.72, 19.03], [-0.0, 6.79, 19.03], [-0.0, 5.47, 21.06], [-1.91, 4.08, 20.93], [-1.9, 2.68, 22.81], [0.03, 6.74, 23.11], [0.19, 4.69, 25.59], [-1.9, 3.85, 24.88], [-2.22, 5.82, 48.7], [1.58, 3.13, 48.7], [-3.57, 8.03, 47.32], [-1.69, 2.54, 47.57], [0.44, 1.52, 47.49], [-3.36, 4.21, 47.49], [-5.39, 5.45, 47.46], [0.3, 5.36, 47.27], [-0.76, 8.08, 46.06], [3.23, 5.26, 46.06], [-2.51, 5.22, 45.61], [1.11, 2.66, 45.62], [-5.43, 5.4, 44.18], [0.5, 5.63, 44.15], [2.28, 4.08, 44.15], [-1.56, 6.79, 44.15], [-3.57, 8.02, 44.17], [-1.58, 2.7, 44.1], [-0.7, 8.29, 42.57], [3.41, 5.38, 42.57], [-2.35, 5.38, 42.48], [1.21, 2.85, 42.48], [-3.48, 8.16, 40.88], [-1.68, 2.53, 40.87], [0.37, 1.36, 40.86], [-3.48, 4.08, 40.86], [-5.27, 5.62, 40.86], [0.36, 5.43, 40.84], [-0.76, 8.21, 39.26], [3.36, 5.3, 39.25], [-2.4, 5.3, 39.16], [1.17, 2.77, 39.16], [-5.4, 5.43, 37.56], [0.49, 5.62, 37.55], [2.29, 4.08, 37.55], [-1.56, 6.79, 37.55], [-3.6, 7.97, 37.54], [-1.55, 2.72, 37.53], [-0.7, 8.29, 35.94], [3.41, 5.38, 35.93], [-2.35, 5.38, 35.84], [1.21, 2.85, 35.84], [-3.48, 8.16, 34.24], [-1.68, 2.53, 34.23], [0.37, 1.36, 34.23], [-3.48, 4.08, 34.23], [-5.27, 5.62, 34.23], [0.36, 5.43, 34.21], [-0.76, 8.21, 32.62], [3.36, 5.3, 32.62], [-2.4, 5.3, 32.52], [1.17, 2.77, 32.52], [-5.39, 5.45, 31.09], [0.46, 5.53, 30.89], [2.29, 4.09, 30.95], [-1.55, 6.78, 30.99], [-3.6, 8.01, 31.03], [-1.54, 2.73, 30.97], [-0.59, 8.35, 29.45], [3.45, 5.54, 29.33], [-2.46, 5.6, 29.06], [1.52, 2.88, 28.88], [-3.28, 8.33, 28.17], [-1.5, 2.87, 27.72], [0.37, 1.36, 27.62], [-3.52, 4.04, 27.8], [-5.32, 5.45, 27.34], [0.5, 5.65, 27.82], [-0.43, 7.89, 26.03], [-0.44, 0.45, 25.55]], "relaxed_positions_A": [[-1.93, 7.77, 7.9], [-3.85, 6.64, 7.3], [-3.84, 5.44, 9.35], [-5.77, 4.08, 9.44], [-1.92, 8.14, 11.36], [-3.84, 6.77, 11.33], [-3.84, 5.43, 13.26], [-1.92, 9.51, 13.26], [-1.92, 8.15, 15.18], [-3.84, 6.79, 15.18], [-3.84, 5.43, 17.11], [-1.92, 9.51, 17.11], [-1.92, 8.15, 19.03], [-3.84, 6.79, 19.03], [-3.82, 5.41, 20.9], [-5.75, 4.08, 20.93], [-1.83, 8.18, 22.86], [-3.78, 6.81, 22.83], [-3.69, 5.17, 24.45], [-5.92, 4.37, 24.7], [-5.77, 7.77, 7.9], [-0.01, 1.2, 7.3], [-0.0, 0.0, 9.35], [1.92, 4.08, 9.44], [-5.76, 8.14, 11.36], [-0.0, 1.34, 11.33], [0.0, 0.0, 13.26], [1.92, 4.08, 13.26], [1.92, 2.72, 15.18], [0.0, 1.36, 15.18], [0.0, 0.0, 17.11], [1.92, 4.08, 17.11], [1.92, 2.72, 19.03], [0.0, 1.36, 19.03], [3.83, 5.43, 20.94], [1.92, 4.08, 20.94], [-5.82, 8.06, 22.77], [-0.03, 1.29, 22.83], [-3.84, 8.54, 26.01], [1.91, 3.54, 24.89], [-1.93, 2.34, 7.9], [-0.01, 6.64, 7.3], [-0.0, 5.44, 9.35], [-1.92, 4.08, 9.44], [-1.92, 2.7, 11.36], [-0.0, 6.77, 11.33], [0.0, 5.43, 13.26], [-1.92, 4.08, 13.26], [-1.92, 2.72, 15.18], [0.0, 6.79, 15.18], [0.0, 5.43, 17.11], [-1.92, 4.08, 17.11], [-1.92, 2.72, 19.03], [0.0, 6.79, 19.03], [-0.0, 5.47, 21.05], [-1.92, 4.09, 20.94], [-1.9, 2.65, 22.79], [0.02, 6.72, 23.14], [0.14, 4.87, 25.59], [-1.89, 3.76, 24.92], [-2.26, 5.78, 48.73], [1.54, 3.1, 48.73], [-3.61, 7.99, 47.35], [-1.73, 2.5, 47.6], [0.4, 1.48, 47.53], [-3.4, 4.17, 47.53], [-5.43, 5.41, 47.49], [0.26, 5.32, 47.31], [-0.8, 8.04, 46.09], [3.19, 5.22, 46.09], [-2.55, 5.18, 45.65], [1.07, 2.62, 45.65], [-5.47, 5.36, 44.22], [0.46, 5.59, 44.18], [2.24, 4.04, 44.18], [-1.6, 6.75, 44.18], [-3.62, 7.98, 44.21], [-1.62, 2.66, 44.14], [-0.74, 8.25, 42.61], [3.37, 5.34, 42.6], [-2.39, 5.34, 42.51], [1.17, 2.82, 42.51], [-3.52, 8.12, 40.91], [-1.72, 2.49, 40.9], [0.32, 1.32, 40.9], [-3.52, 4.04, 40.9], [-5.31, 5.58, 40.9], [0.32, 5.39, 40.88], [-0.8, 8.17, 39.29], [3.32, 5.26, 39.28], [-2.44, 5.26, 39.19], [1.13, 2.74, 39.19], [-5.44, 5.39, 37.6], [0.45, 5.58, 37.59], [2.25, 4.04, 37.58], [-1.6, 6.76, 37.58], [-3.64, 7.93, 37.58], [-1.6, 2.68, 37.56], [-0.74, 8.25, 35.97], [3.37, 5.34, 35.97], [-2.39, 5.34, 35.87], [1.17, 2.82, 35.88], [-3.52, 8.12, 34.28], [-1.72, 2.49, 34.26], [0.32, 1.32, 34.26], [-3.52, 4.04, 34.26], [-5.31, 5.58, 34.26], [0.32, 5.39, 34.24], [-0.8, 8.17, 32.65], [3.32, 5.26, 32.65], [-2.44, 5.26, 32.56], [1.13, 2.74, 32.56], [-5.45, 5.41, 31.01], [0.42, 5.5, 30.96], [2.26, 4.05, 30.94], [-1.59, 6.75, 31.01], [-3.63, 7.98, 31.07], [-1.56, 2.71, 30.96], [-0.59, 8.29, 29.49], [3.35, 5.49, 29.29], [-2.48, 5.49, 29.19], [1.4, 2.82, 29.03], [-3.27, 8.13, 28.14], [-1.55, 2.87, 27.77], [0.34, 1.35, 27.63], [-3.58, 4.02, 27.81], [-5.34, 5.49, 27.47], [0.45, 5.64, 27.86], [-0.57, 7.91, 26.18], [-0.46, 0.78, 25.51]], "largest_force_eV_per_A": 0.044}, "notes_on_the_results": {"warnings": ["Ca₃SiO's bare levels, and so the dipole, are those of its partly filled plane, and may be far from a real surface's. So may the line-up, where the crystals hardly bond.", "The joined cell has rearranged, moving an atom of Ga in GaP by 2.6 Å, and another search could end elsewhere."]}, "run_times": ["structure search with the learned potential PET-MAD and D3 (130 atoms): 358 s on 16 vCPUs (AMD EPYC).", "r²SCAN+rVV10 potentials and edges of a bulk crystal in our DFT code, 2 runs (2 to 20 atoms): 3 to 6 s each on 16 vCPUs (AMD EPYC).", "HSE06 band edges of a bulk crystal in our DFT code (2 atoms): 8 s on 16 vCPUs (Intel Xeon).", "HSE06 band edges of a bulk crystal in our DFT code (20 atoms): 9 s on 60 vCPUs (AMD EPYC).", "r²SCAN+rVV10 relaxation of a slab in our DFT code, 5 runs (60 to 130 atoms): 41 to 2,375 s each on 16 vCPUs (AMD EPYC, Intel Xeon).", "r²SCAN+rVV10 single point of a slab in our DFT code, 4 runs (60 to 130 atoms): 20 to 188 s each on 16 vCPUs (AMD EPYC, Intel Xeon).", "r²SCAN+rVV10 relaxation of a slab in our DFT code, 3 runs (70 atoms): 216 to 303 s each on 16 vCPUs (AMD EPYC, Intel Xeon).", "r²SCAN+rVV10 single point of a slab in our DFT code, 3 runs (70 atoms): 89 to 144 s each on 16 vCPUs (AMD EPYC, Intel Xeon)."]}